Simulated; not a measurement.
{"material": "Fm-3m Co₂FeGa(110) on Pnma Bi₂S₃(100)", "family": "metals on semiconductors and insulators", "design": {"substrate": "Bi2S3", "film": "Co2FeGa", "fit": 1}, "method": "One abrupt interface between two stoichiometric slabs in vacuum, at 0 K, with the film strained to the substrate. Indices are on the axes of each space group's standard setting. Each crystal was relaxed beforehand in r²SCAN+rVV10 in VASP. The learned potential PET-MAD ranked its faces and endings, and with D3 chose the arrangement, and but for magnetic metals and some other magnets set the film's thinning and inner displacements and each slab's far face, which DFT holds as they are. r²SCAN+rVV10 in our DFT code (PAW, 480 eV, dipole correction) relaxed up to 6 Å on each side of the interface, and the same atoms of each slab alone, for up to three pairs of endings. The values are those of the pair with the highest work of separation less the cost of its two cuts, which is the potential's less what the bare slabs gain in DFT. Band edges are those of the unstrained bulk crystals in HSE06, plus any spin–orbit shift, lined up by the atoms' potentials in each slab's middle, and followed to the interface along any field there. The spin–orbit shifts of Bi₂S₃ are HSE06's own, on that build. They're how far the whole zone's edges move, against the mean potential, when the coupling is turned on.", "check_against_measurements": {"summary": "The barriers were compared with published measurements on 249 pairs, whatever face was measured and with a pair's two barriers related by its measured gap, and were 0.45 eV off for electrons and 0.53 for holes (root mean square), with the largest misses on wide gaps. Their differences between two substrates under one metal beat predicting none, though for electrons only narrowly without the gaps of over 5 eV, but those between two metals on one substrate didn't: they were 0.44 eV off against 0.38, though 70% of those measured at 0.2 eV or more had the right sign. The works were compared with those of 62 pairs, mostly from liquid drops on ceramics or glass and then raised by 28% (the median by which the solid metals' calculated surface energies exceed their liquids' measured surface tensions), and were 0.76 J/m² too high on average, most of all on nitrides, SiC and diamond, and their differences were worse than predicting none (1.04 against 0.54 J/m²). The dipole is unchecked. Where two metals' barriers were calculated to differ by 0.65 eV or more, the measured difference was typically a third of that, so a ranking of metals is the calculation's, and may not hold in real contacts. The 25 electron barriers that were calculated at 0.6 eV or less, with 1.5 eV or more for holes, were 0.5 eV too low on average. About a fifth of the library was added after this comparison: most of its magnets, ordered alloys and semimetals, every crystal of over 24 atoms, and those with Pr, Nd or a noble gas. Eleven electron barriers with those metals, seven of them Cr's, were then 0.77 eV off, or 0.43 without Cr on BN, which was 2.2 eV too low. Three more were stopped unfinished.", "properties": {"electron barrier": {"bar": "missed, with an error in a change of substrate of 0.63 eV, against a bar of 0.40 and 1.31 for predicting no change", "least_change_taken_as_resolved": "0.65 eV"}, "hole barrier": {"bar": "missed, with an error in a change of substrate of 0.80 eV, against a bar of 0.40 and 1.71 for predicting no change", "least_change_taken_as_resolved": "0.8 eV"}}, "failed": {"a barrier's change between two metals on one substrate": "an error of 0.44 eV, against a bar of 0.40 and 0.38 for predicting no change", "work of separation": "an error in a change of 1.04 J/m², against a bar of 0.45 and 0.54 for predicting no change"}}, "known_limit": "Against measurements of liquid metals on crystals with a gap, this method's works of separation did worse than predicting no change. They are those of ideal, clean faces, and can be many times the measured ones, above all on diamond, SiC and nitrides.", "warnings": ["r²SCAN often makes a magnetic metal's moments too large, as it may Co₂FeGa's.", "Nothing tests how far the two crystals would react in time, or whether this interface could be grown. Other faces, endings or oxygen contents can give very different values."], "caution": "Some of these results are doubtful; see the notes after them.", "substrate": {"formula": "Bi2S3", "space_group": "Pnma", "lattice_lengths_A": [11.379, 3.986, 11.102], "face": "(100)", "cells_in_the_ending": 1, "outer_planes_before_relaxing": "S, Bi at 0.6 Å, S at 1.0 Å, S at 1.9 Å", "on_the_relaxed_bare_face": "each element's outermost atom lies at a depth of 0.0 Å for S and 0.8 Å for Bi", "hse06_gap_eV": 1.47, "r2scan_rvv10_gap_without_spin_orbit_coupling_eV": 1.64, "spin_orbit_coupling_included": true, "bare_ionisation_energy_eV": 6.13, "bare_electron_affinity_eV": 4.66}, "film": {"formula": "Co2FeGa", "space_group": "Fm-3m", "lattice_lengths_A": [5.653, 5.653, 5.653], "face": "(110)", "cells_in_the_ending": 1, "outer_planes_before_relaxing": "Co₂FeGa, Co₂FeGa at 2.0 Å", "on_the_relaxed_bare_face": "each element's outermost atom lies at a depth of 0.0 Å for Ga, 0.2 Å for Co and 0.2 Å for Fe", "note": "The lattice lengths are the unstrained crystal's, and the bare levels the strained film's.", "bare_work_function_eV": 4.72}, "fit": "2 cells of Co₂FeGa(110) on 1 of Bi₂S₃(100), with [1-10] along [010], in 44.3 Å² and 88 atoms; the film is strained by −0.3% and −1.8% in the plane and +1.1% along its normal", "values": {"electron_barrier_eV": -0.07, "hole_barrier_eV": 1.54, "work_of_separation_J_per_m2": 1.78, "shortest_distance_across_A": 2.19, "interface_dipole_eV": 0.13}, "standard_errors": {"electron_barrier_eV": 0.07, "hole_barrier_eV": 0.07, "interface_dipole_eV": 0.07}, "definitions": {"electron_barrier_eV": "The substrate's conduction edge less the Fermi level.", "hole_barrier_eV": "The Fermi level less the substrate's valence edge.", "work_of_separation_J_per_m2": "The energy to part the interface into two relaxed slabs, with the film still strained.", "shortest_distance_across_A": "The shortest distance between an atom of the substrate and one of the film.", "interface_dipole_eV": "How far joining raises the film's levels against the substrate's, from where a common vacuum level puts them.", "standard_errors": "Rough allowances for tied endings, a field in a slab, charge in r²SCAN's bands or a semimetal's gap on the k-mesh. They aren't statistical, and leave out the method's own error."}, "search": ["the learned potential PET-MAD, with D3's dispersion, relaxed 32 placings, and has a work of separation of 1.64 J/m² for this one", "Bi₂S₃ ends, before relaxing and in one cell of its face, in S, Bi at 0.6 Å, S at 1.0 Å, S at 1.9 Å", "Co₂FeGa ends, before relaxing and in one cell of its face, in Co₂FeGa, Co₂FeGa at 2.0 Å", "the potential has no spin, and was given Ni in place of Co and Cr in place of Fe", "in the search, magnetic Co₂FeGa kept its bulk's structure throughout"], "other_endings": [], "bonding": "shortest distance across 2.19 Å (Co–S, the film's atom first); contacts within 1.17 times their covalent radii and 0.7 Å of both atoms' shortest: Co–S 9.0 per nm² at 2.19–2.23 Å, Fe–S 9.0 per nm² at 2.52–2.74 Å, Co–Bi 4.5 per nm² at 2.69–2.73 Å, Ga–Bi 4.5 per nm² at 3.04–3.10 Å", "magnetism": ["bulk Co₂FeGa is ferromagnetic, with 1.2 µB on Co and 2.9 µB on Fe and 5.1 µB for each formula unit, which came lowest from 10 collinear starts in VASP's r²SCAN before it was relaxed, by 144 meV for each magnetic atom; longer and non-collinear orders weren't tried, and the real crystal's may differ", "in our DFT code's spheres, which differ from VASP's, its magnetic atoms nearest the interface have 1.2 to 1.3 µB on Co and 3.0 to 3.1 µB on Fe, against 1.6 µB on Co and 3.0 µB on Fe at the bare face; inside the slab they have 1.3 µB on Co and 2.9 µB on Fe", "with spins started as in the bulk, the joined cell has 64.5 µB, and its parts 65.4"], "moments_of_the_structures_atoms_bohr_magnetons": [-0.0, 0.0, -0.0, -0.0, 0.0, -0.0, -0.0, -0.0, -0.0, 0.0, -0.0, 0.0, -0.0, -0.0, 0.0, 0.0, -0.0, 0.0, -0.0, 0.0, -0.0, 0.0, 0.0, 0.0, -0.0, 0.0, -0.0, -0.0, 0.0, -0.0, 0.0, 0.0, -0.0, -0.02, -0.0, -0.01, 0.01, 0.04, 0.01, 0.04, 1.62, 1.62, 3.06, -0.09, 1.39, 1.38, 2.93, -0.06, 1.33, 1.32, 2.93, -0.06, 1.29, 1.3, 2.95, -0.06, 1.45, 1.42, 2.85, -0.06, 1.3, 1.22, 3.05, -0.07, 1.62, 1.62, 3.06, -0.09, 1.39, 1.4, 2.93, -0.06, 1.33, 1.33, 2.94, -0.06, 1.31, 1.33, 2.94, -0.06, 1.41, 1.44, 2.93, -0.06, 1.25, 1.17, 3.1, -0.05], "structure": {"cell_A": [[3.986, 0.0, 0.0], [0.0, 11.102, 0.0], [0.0, 0.0, 48.0]], "symbols": "S Bi S S Bi Bi S S Bi S S Bi S S Bi Bi S S Bi S S Bi S S Bi Bi S S Bi S S Bi S S Bi Bi S S Bi S Co Co Fe Ga Co Co Fe Ga Co Co Fe Ga Co Co Fe Ga Co Co Fe Ga Co Co Fe Ga Co Co Fe Ga Co Co Fe Ga Co Co Fe Ga Co Co Fe Ga Co Co Fe Ga Co Co Fe Ga", "substrate_atoms": 40, "positions_from_the_learned_potential_A": [[0.99, 2.11, 6.85], [2.98, 0.49, 7.61], [2.98, 5.05, 7.81], [0.99, 9.66, 8.83], [0.99, 3.84, 9.02], [2.98, 7.55, 9.6], [2.98, 1.47, 9.95], [0.99, 6.19, 10.78], [0.99, 10.81, 11.18], [2.98, 9.01, 11.83], [1.0, 3.41, 12.64], [2.99, 5.19, 13.26], [2.99, 0.63, 13.69], [1.0, 6.98, 14.52], [1.0, 1.94, 14.92], [2.99, 9.17, 15.25], [2.99, 4.12, 15.64], [1.0, 10.47, 16.47], [1.0, 5.91, 16.91], [2.99, 7.69, 17.52], [1.0, 2.14, 18.33], [2.99, 0.36, 18.95], [2.99, 4.92, 19.38], [1.0, 9.67, 20.21], [1.0, 3.62, 20.61], [2.99, 7.49, 20.94], [2.99, 1.43, 21.33], [1.0, 6.18, 22.16], [1.0, 10.74, 22.6], [2.99, 8.96, 23.21], [1.06, 3.59, 24.04], [3.17, 5.6, 24.58], [2.99, 0.52, 25.42], [1.08, 7.18, 25.85], [1.0, 2.09, 26.11], [2.67, 10.51, 28.7], [3.07, 4.3, 26.98], [2.07, 2.19, 29.39], [1.09, 5.82, 28.03], [3.04, 7.68, 29.32], [0.56, 6.32, 41.15], [0.56, 3.54, 41.15], [2.55, 4.93, 41.15], [2.55, 7.71, 41.15], [2.55, 3.54, 39.13], [2.55, 6.32, 39.13], [0.56, 7.71, 39.13], [0.56, 4.93, 39.13], [0.56, 6.32, 37.1], [0.56, 3.54, 37.1], [2.55, 4.93, 37.1], [2.55, 7.71, 37.1], [2.55, 3.54, 35.08], [2.55, 6.32, 35.08], [0.56, 7.71, 35.08], [0.56, 4.93, 35.08], [0.56, 6.32, 33.06], [0.56, 3.54, 33.06], [2.55, 4.93, 33.06], [2.55, 7.71, 33.06], [2.55, 3.54, 31.04], [2.55, 6.32, 31.04], [0.56, 7.71, 31.04], [0.56, 4.93, 31.04], [0.56, 0.77, 41.15], [0.56, 9.1, 41.15], [2.55, 10.48, 41.15], [2.55, 2.16, 41.15], [2.55, 9.1, 39.13], [2.55, 0.77, 39.13], [0.56, 2.16, 39.13], [0.56, 10.48, 39.13], [0.56, 0.77, 37.1], [0.56, 9.1, 37.1], [2.55, 10.48, 37.1], [2.55, 2.16, 37.1], [2.55, 9.1, 35.08], [2.55, 0.77, 35.08], [0.56, 2.16, 35.08], [0.56, 10.48, 35.08], [0.56, 0.77, 33.06], [0.56, 9.1, 33.06], [2.55, 10.48, 33.06], [2.55, 2.16, 33.06], [2.55, 9.1, 31.04], [2.55, 0.77, 31.04], [0.56, 2.16, 31.04], [0.56, 10.48, 31.04]], "relaxed_positions_A": [[0.99, 2.11, 6.85], [2.98, 0.49, 7.61], [2.98, 5.05, 7.81], [0.99, 9.66, 8.83], [0.99, 3.84, 9.02], [2.98, 7.55, 9.6], [2.98, 1.47, 9.95], [0.99, 6.19, 10.78], [0.99, 10.81, 11.18], [2.98, 9.01, 11.83], [1.0, 3.41, 12.64], [2.99, 5.19, 13.26], [2.99, 0.63, 13.69], [1.0, 6.98, 14.52], [1.0, 1.94, 14.92], [2.99, 9.17, 15.25], [2.99, 4.12, 15.64], [1.0, 10.47, 16.47], [1.0, 5.91, 16.91], [2.99, 7.69, 17.52], [1.0, 2.14, 18.33], [2.99, 0.36, 18.95], [2.99, 4.92, 19.38], [1.0, 9.67, 20.21], [1.0, 3.62, 20.61], [2.99, 7.49, 20.94], [2.99, 1.43, 21.33], [1.0, 6.18, 22.16], [1.0, 10.74, 22.6], [2.99, 8.96, 23.21], [0.89, 3.6, 24.08], [2.86, 5.6, 24.62], [2.86, 0.53, 25.3], [0.9, 7.16, 25.87], [0.88, 2.04, 26.13], [2.66, 10.38, 28.76], [2.87, 4.3, 26.96], [2.73, 2.1, 29.44], [0.89, 5.82, 28.06], [2.86, 7.48, 29.42], [0.71, 6.18, 41.21], [0.71, 3.41, 41.21], [2.7, 4.79, 41.21], [2.7, 7.57, 41.21], [2.7, 3.41, 39.19], [2.7, 6.18, 39.19], [0.71, 7.57, 39.19], [0.71, 4.79, 39.19], [0.71, 6.18, 37.16], [0.71, 3.41, 37.16], [2.7, 4.79, 37.16], [2.7, 7.57, 37.16], [2.7, 3.4, 35.15], [2.7, 6.18, 35.15], [0.71, 7.57, 35.15], [0.71, 4.79, 35.15], [0.71, 6.19, 33.12], [0.71, 3.39, 33.12], [2.71, 4.79, 33.16], [2.71, 7.58, 33.16], [2.71, 3.42, 31.19], [2.71, 6.18, 31.19], [0.72, 7.55, 31.13], [0.72, 4.78, 31.11], [0.71, 0.63, 41.21], [0.71, 8.96, 41.21], [2.7, 10.34, 41.21], [2.7, 2.02, 41.21], [2.7, 8.96, 39.19], [2.7, 0.63, 39.19], [0.71, 2.02, 39.19], [0.71, 10.34, 39.19], [0.71, 0.63, 37.16], [0.71, 8.96, 37.16], [2.7, 10.34, 37.16], [2.7, 2.02, 37.16], [2.7, 8.97, 35.14], [2.7, 0.62, 35.14], [0.71, 2.01, 35.14], [0.71, 10.35, 35.14], [0.71, 0.63, 33.08], [0.71, 8.96, 33.09], [2.71, 10.35, 33.14], [2.7, 2.01, 33.15], [2.71, 8.95, 31.08], [2.71, 0.62, 31.09], [0.71, 2.06, 31.0], [0.71, 10.35, 31.09]], "largest_force_eV_per_A": 0.067}, "notes_on_the_results": {"warnings": ["A negative barrier's size isn't reliable, since the edges were corrected after the charge had settled, and the k-mesh misses the band's extremum. It means that there is little or no barrier, and that the other is about the gap.", "The joined cell has rearranged, moving an atom of S in Bi₂S₃ by 3.6 Å, and another search could end elsewhere.", "The crystals have begun to react or mix, and the values include that. These atoms have lost at least half of their shortest bonds to their own crystal, and are bonded to the other: 1 Bi of Bi₂S₃ (from S to Co) and 1 S of Bi₂S₃ (from Bi to Co).", "The comparison with measurements had no search of the whole zone, and took every spin–orbit shift from r²SCAN, so it doesn't test how the edges of Bi₂S₃ are found here."]}, "run_times": ["structure search with the learned potential PET-MAD and D3 (88 atoms): 192 s on 16 vCPUs (AMD EPYC).", "r²SCAN+rVV10 potentials and edges of a bulk crystal in our DFT code (20 atoms): 10 s on 16 vCPUs (Intel Xeon).", "HSE06 band edges of a bulk crystal in our DFT code (20 atoms): 10 s on 60 vCPUs (AMD EPYC).", "r²SCAN+rVV10 relaxation of a slab in our DFT code, 3 runs (40 to 88 atoms): 45 to 1,357 s each on 16 vCPUs (AMD EPYC, Intel Xeon).", "r²SCAN+rVV10 single point of a slab in our DFT code (88 atoms): 366 s on 60 vCPUs (Intel Xeon).", "r²SCAN+rVV10 single point of a slab in our DFT code, 2 runs (40 to 48 atoms): 48 to 118 s each on 16 vCPUs (AMD EPYC).", "HSE06 band edges of Bi₂S₃, at listed points and over the zone, in our DFT code (20 atoms): 26 s on 16 vCPUs (AMD EPYC).", "HSE06 band edges of Bi₂S₃ over the zone, without and with spin–orbit coupling, each started from r²SCAN, in our DFT code (20 atoms): 191 s on 16 vCPUs (Intel Xeon)."]}